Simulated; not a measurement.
{"property": "segregation of a dopant, solute or vacancy to a planar fault", "host": "AlAs", "host_structure": "zinc-blende", "fault": "intrinsic stacking fault on (1 1 1)", "guest": "Sb on a site of Al, neutral", "series": ["Guests on sites of Al at the intrinsic stacking fault on (1 1 1) in zinc-blende AlAs"], "definition": "A segregation energy is that of the cell with the guest at a site, less that with it at the reference, 12.7 Å from the fault's middle. A negative one means that the fault binds the guest. The record is for this charge alone, which needn't be the stable one.", "method": "r²SCAN, with plane waves and PAW, in a fixed periodic cell of 192 sites, in which the faults lie 26 Å apart and the guest 13.9 Å from its images. The learned potential PET-MAD, which knows no charge, relaxed 20 starts, with the guest or its neighbours pushed off each site. r²SCAN relaxed every atom, from each ideal site, and from six pushes of the guest or a neighbour, shaken and without symmetry. The plane waves faded out smoothly about a cutoff of 390 eV, with Gaussian smearing of 0.01 eV, and energies are taken to zero width. The k-mesh was 2×2×1, shifted off Γ. The DFT code's search for lower electronic states ran on each final structure, and included magnetic ones. HSE06 and PBEsol repeated the main sites as single points on r²SCAN's structures, at 300 and 300 eV. The structures were scaled by 0.999 for PBEsol, which brings the pure host to that functional's own volume. There is no spin–orbit coupling, and no vibration or temperature. Neighbours are listed out to 3.00 Å, or to 1.22 times the nearest one's distance if that is more.", "known_errors": "No segregation energy has been checked against a measurement. Wider or longer cells moved ten guests' energies by 0.003 eV (3%) on average, and at most by 0.019. A search with about three times the starts, and harder shakes, changed one of 32 cases drawn at random by over 0.01 eV: an interstitial H, by 0.08. None of those guests had a lone pair.", "segregation_energy_on_the_site_nearest_the_fault's_middle_eV": {"r2SCAN": -0.22, "HSE06": -0.216, "PBEsol": -0.225}, "agreement": "The methods agree on the sign. They span 0.009, or 4% of their mean size.", "sites": [{"height_ang": 0.41, "segregation_energy_eV": {"r2SCAN": -0.22, "HSE06": -0.216, "PBEsol": -0.225}, "r2SCAN": {"without_the_guest": {"stacking": "hexagonal", "neighbours_ang": "3 As at 2.461, 1 As at 2.467", "bader_charge_e": 2.11}, "neighbours_ang": "1 As at 2.748, 3 As at 2.756", "move_off_the_site_ang": 0.05, "bader_charge_e": 0.6, "gap_on_a_mesh_that_misses_the_band_edges_eV": 0.92}}, {"height_ang": -2.88, "segregation_energy_eV": {"r2SCAN": -0.051, "HSE06": -0.053, "PBEsol": -0.051}, "r2SCAN": {"without_the_guest": {"stacking": "hexagonal", "neighbours_ang": "3 As at 2.461, 1 As at 2.467", "bader_charge_e": 2.11}, "neighbours_ang": "3 As at 2.748, 1 As at 2.773", "move_off_the_site_ang": 0.01, "bader_charge_e": 0.6, "gap_on_a_mesh_that_misses_the_band_edges_eV": 0.79}}, {"height_ang": 3.7, "segregation_energy_eV": {"r2SCAN": -0.139}, "r2SCAN": {"without_the_guest": {"stacking": "cubic", "neighbours_ang": "4 As at 2.459", "bader_charge_e": 2.11}, "neighbours_ang": "1 As at 2.738, 3 As at 2.759", "move_off_the_site_ang": 0.06, "bader_charge_e": 0.61, "gap_on_a_mesh_that_misses_the_band_edges_eV": 0.86}}, {"height_ang": 10.25, "segregation_energy_eV": {"r2SCAN": -0.001}, "r2SCAN": {"without_the_guest": {"stacking": "cubic", "neighbours_ang": "4 As at 2.459", "bader_charge_e": 2.11}, "neighbours_ang": "3 As at 2.749, 1 As at 2.773", "move_off_the_site_ang": 0.02, "bader_charge_e": 0.6, "gap_on_a_mesh_that_misses_the_band_edges_eV": 0.75}}, {"height_ang": -12.72, "role": "the reference", "stands_at_eV": 0.0, "r2SCAN": {"without_the_guest": {"stacking": "cubic", "neighbours_ang": "4 As at 2.459", "bader_charge_e": 2.11}, "neighbours_ang": "3 As at 2.749, 1 As at 2.774", "move_off_the_site_ang": 0.02, "bader_charge_e": 0.6, "gap_on_a_mesh_that_misses_the_band_edges_eV": 0.75}}], "change_in_the_fault's_energy_for_each_percent_of_those_sites_mJ_per_m2": {"about": "It's an estimate for dilute guests spread at random, with no segregation. One part sums the energies on the 3 atomic planes of Al nearest the fault, and is uncertain by about 0.2, from the reference alone. The other is from the fault's own stress, as each per cent changes the lattice by +0.137%, taken as alike along all axes.", "r2SCAN": -4.0, "its_parts": {"from_the_sites": -4.7, "from_the_lattice": 0.7}}, "relaxation_volume_at_the_reference_from_the_cell's_pressure_r2SCAN_ang3": 18.8, "clean_fault_r2SCAN": {"energy_mJ_per_m2": 27.0, "expansion_along_the_normal_ang": 0.024, "volume_for_each_site_ang3": 22.91}, "perfect_crystal_r2SCAN": {"space_group": "F-43m (216)", "unstrained_cell_to_which_the_indices_refer": {"a_ang": 5.679, "b_ang": 5.679, "c_ang": 5.679, "alpha": 90.0, "beta": 90.0, "gamma": 90.0}, "bulk_modulus_at_fixed_shape_and_sites_GPa": 76, "unstrained_gap_eV": 1.81}, "structures_r2SCAN": {"about": "The atoms are those nearest the guest, in Å from it, with z along the fault's normal.", "cell_ang": [[12.047, -6.955, 0.0], [0.0, 13.91, 0.0], [0.0, 0.0, 26.253]], "at_a_height_of_0.41_ang": ["Sb 0.000 0.000 0.000", "As -0.004 -0.002 2.748", "As -2.262 -1.306 -0.872", "As -0.004 2.614 -0.875", "As 2.262 -1.311 -0.875", "As -0.002 -0.001 -4.026", "Al -0.003 2.366 -3.300", "Al 2.047 -1.186 -3.300", "Al -2.052 -1.184 -3.299", "Al 2.042 3.539 0.050", "Al 4.086 -0.001 0.050", "Al 2.041 -3.545 0.050", "Al -2.049 3.540 0.050", "Al -2.046 -3.543 0.051", "Al -4.091 0.000 0.051", "Al -0.003 2.358 3.370", "Al 2.040 -1.182 3.370", "Al -2.047 -1.182 3.371"], "at_the_reference": ["Sb 0.000 0.000 0.000", "As 2.235 1.289 -0.948", "As 0.001 -2.580 -0.948", "As -2.235 1.290 -0.949", "As 0.001 0.000 2.774", "Al 2.037 3.529 -0.019", "Al -2.038 -3.529 -0.019", "Al -4.075 -0.001 -0.019", "Al -2.036 3.530 -0.019", "Al 4.076 -0.002 -0.019", "Al 2.039 -3.529 -0.019", "Al -2.044 -1.181 3.328", "Al 0.001 2.361 3.328", "Al 2.046 -1.181 3.328", "Al 2.040 1.177 -3.370", "Al 0.001 -2.355 -3.370", "Al -2.039 1.177 -3.370"]}, "run_times": ["r²SCAN relaxation of the perfect crystal, in the DFT code (2 atoms): 7 s on 8 vCPUs (AMD EPYC).", "r²SCAN relaxation of a fault, with single points of it and of the perfect crystal, in the DFT code (16 atoms): 43 s on 16 vCPUs (AMD EPYC).", "a search of a guest's sites and forms on the learned potential PET-MAD (192 atoms): 72 s on 16 vCPUs (Intel Xeon).", "r²SCAN runs of the wide cell without a guest, in the DFT code, 2 runs (192 atoms): 24 to 117 s each on 16 vCPUs (AMD EPYC).", "r²SCAN relaxation and single point of a guest at one site, in the DFT code, 35 runs (192 atoms): 320 to 1,452 s each on 16 vCPUs (AMD EPYC, Intel Xeon).", "HSE06 single points on r²SCAN's structures, in the DFT code (192 atoms): 51 s on one H100.", "PBEsol search for the perfect crystal's volume, in the DFT code (2 atoms): 4 s on 8 vCPUs (AMD EPYC).", "PBEsol single points on r²SCAN's structures, in the DFT code, 3 runs (192 atoms): 232 to 256 s each on 16 vCPUs (Intel Xeon 6975P-C)."]}